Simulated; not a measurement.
{"material": "P4mm BaTiO₃(100) on P6₃/mmc BaAgP(10-10)", "family": "junctions of semiconductors and insulators", "design": {"substrate": "BaAgP", "film": "BaTiO3", "fit": 1}, "method": "One abrupt interface between two stoichiometric slabs in vacuum, at 0 K, with the film strained to the substrate. The bulk runs that line the slabs up are on that build too, but HSE06's edges are from an earlier one, and keep the places that they have there against the middle of r²SCAN+rVV10's gap. Indices are on the axes of each space group's standard setting. Each crystal was relaxed beforehand in r²SCAN+rVV10 in VASP. The learned potential PET-MAD ranked its faces and endings, and with D3 chose the arrangement, and but for magnetic metals and some other magnets set the film's thinning and inner displacements and each slab's far face, which DFT at first holds as they are. On earlier builds of our DFT code (PAW, 480 eV, dipole correction), r²SCAN+rVV10 first relaxed up to 6 Å on each side of the interface, and the same atoms of each slab alone, for up to three pairs of endings. The reported pair is the one that then had the highest work of separation less the cost of its two cuts, which is the potential's less what the bare slabs gain in DFT. Our DFT code's own optimiser moved every atom of the film, in the joined cell and alone, and the substrate's outer layers in the joined cell. The bare substrate stayed as it was. Band edges are those of the unstrained bulk crystals in HSE06, plus any spin–orbit shift, lined up by the atoms' potentials in each slab's middle, and followed to the interface along any field there. The spin–orbit shifts of BaAgP and BaTiO₃ are from r²SCAN in VASP.", "check_against_measurements": {"summary": "The valence offsets were compared with published measurements on 103 pairs, whatever face was measured, and the conduction offsets on 40, many of them derived from measured gaps. They were 0.91 and 0.93 eV off (root mean square). Half of the valence offsets were within 0.38 eV, but 19 missed by over 1 eV, and the worst by 3.9 eV. Sorted afterwards, those with a face that is said to be made neutral by a partly filled plane, or with a warning of a field, did no better than predicting no change, and those with a gap of over 6 eV were about 1.2 eV off. The work and the dipole are unchecked. About a fifth of the library was added after this comparison: most of its magnets, ordered alloys and semimetals, every crystal of over 24 atoms, and those with Pr, Nd or a noble gas.", "properties": {"valence offset": {"bar": "missed, with a mean error in a change of 0.92 eV, against a bar of 0.35 and 1.76 for predicting no change", "least_change_taken_as_resolved": "0.95 eV"}, "conduction offset": {"bar": "missed, with a mean error in a change of 0.70 eV, against a bar of 0.35 and 1.42 for predicting no change", "least_change_taken_as_resolved": "0.95 eV"}}}, "warnings": ["Nothing tests how far the two crystals would react in time, or whether this interface could be grown. Other faces, endings or oxygen contents can give very different values."], "caution": "Some of these results are doubtful; see the notes after them.", "substrate": {"formula": "BaAgP", "space_group": "P6_3/mmc", "lattice_lengths_A": [4.484, 4.484, 8.865], "face": "(10-10)", "cells_in_the_ending": 1, "outer_planes_before_relaxing": "Ag, P at 1.3 Å, Ba₂ at 2.6 Å", "on_the_relaxed_bare_face": "each element's outermost atom lies at a depth of 0.0 Å for Ag, 0.9 Å for P and 2.2 Å for Ba", "hse06_gap_eV": 0.73, "r2scan_rvv10_gap_without_spin_orbit_coupling_eV": 0.39, "spin_orbit_coupling_included": true, "bare_ionisation_energy_eV": 3.65, "bare_electron_affinity_eV": 2.92}, "film": {"formula": "BaTiO3", "space_group": "P4mm", "lattice_lengths_A": [3.976, 3.976, 4.038], "face": "(100)", "cells_in_the_ending": 1, "outer_planes_before_relaxing": "TiO₂, BaO at 2.0 Å", "on_the_relaxed_bare_face": "each element's outermost atom lies at a depth of 0.0 Å for O, 0.1 Å for Ti and 1.9 Å for Ba", "note": "The lattice lengths are the unstrained crystal's, and the bare levels the strained film's.", "hse06_gap_eV": 3.28, "r2scan_rvv10_gap_without_spin_orbit_coupling_eV": 2.21, "spin_orbit_coupling_included": true, "bare_ionisation_energy_eV": 7.38, "bare_electron_affinity_eV": 4.1}, "fit": "5 cells of BaTiO₃(100) on 2 of BaAgP(10-10), with [02-1] along [0001], in 79.5 Å² and 197 atoms; the film is strained by +0.1% and −1.1% in the plane, and started at +1.1% along its normal", "values": {"valence_offset_eV": null, "conduction_offset_eV": null, "work_of_separation_J_per_m2": null, "shortest_distance_across_A": 2.16, "interface_dipole_eV": null, "alignment": null}, "standard_errors": {"valence_offset_eV": null, "conduction_offset_eV": null, "interface_dipole_eV": null}, "definitions": {"valence_offset_eV": "The film's valence edge less the substrate's.", "conduction_offset_eV": "The film's conduction edge less the substrate's.", "work_of_separation_J_per_m2": "The energy to part the interface into two relaxed slabs, with the film still strained.", "shortest_distance_across_A": "The shortest distance between an atom of the substrate and one of the film.", "interface_dipole_eV": "How far joining raises the film's levels against the substrate's, from where a common vacuum level puts them.", "standard_errors": "Rough allowances for a field in a slab, charge in r²SCAN's bands or a semimetal's gap on the k-mesh. They aren't statistical, and leave out the method's own error."}, "search": ["BaAgP ends, before relaxing and in one cell of its face, in Ag, P at 1.3 Å, Ba₂ at 2.6 Å", "BaTiO₃ ends, before relaxing and in one cell of its face, in TiO₂, BaO at 2.0 Å"], "other_endings": ["ranked 0.41 J/m² behind, while the films were nearly rigid, was the pair with BaTiO₃ ending in BaO, TiO₂ at 2.0 Å", "only the first pair of endings had its film freed, so the others' values aren't given"], "bonding": "shortest distance across 2.16 Å (O–Ag, the film's atom first); contacts within 1.17 times their covalent radii and 0.7 Å of both atoms' shortest: O–Ag 2.5 per nm² at 2.16–2.47 Å, Ti–P 2.5 per nm² at 2.44–2.86 Å, O–Ba 5.0 per nm² at 2.69–3.24 Å, Ti–Ag 2.5 per nm² at 3.15–3.22 Å, Ti–Ba 1.3 per nm² at 4.34 Å", "structure": {"cell_A": [[0.0, 8.865, 0.0], [-8.967, 0.0, 0.0], [0.0, 0.0, 57.6]], "symbols": "Ag P Ba Ba Ag P Ag P Ba Ba Ag P Ag P Ba Ba Ag P Ag P Ba Ba Ag P Ag P Ba Ba Ag P Ag P Ba Ba P Ag Ag P Ba Ba Ag P Ag P Ba Ba Ag P Ag P Ba Ba Ag P Ag P Ba Ba Ag P Ag P Ba Ba Ag P Ag P Ba Ba P Ag Ba O Ti O O Ba O Ti O O Ba O Ti O O Ba O Ti O O Ba O Ti O O Ba O Ti O O Ba O Ti O O Ba O Ti O O Ba O Ti O O Ba O Ti O O Ba O Ti O O Ba O Ti O O Ba O Ti O O Ba O Ti O O Ba O Ti O O Ba O Ti O O Ba O Ti O O Ba O Ti O O Ba O Ti O O Ba O Ti O O Ba O Ti O O Ba O Ti O O Ba O Ti O O Ba O Ti O O Ba O Ti O O", "substrate_atoms": 72, "positions_from_the_learned_potential_A": [[-2.24, 6.65, 7.06], [-4.48, 6.65, 8.02], [-2.24, 0.03, 9.34], [-2.24, 4.4, 9.34], [-0.0, 6.65, 10.6], [-8.97, 2.22, 10.56], [-2.24, 2.22, 11.91], [-2.24, 6.65, 11.87], [-4.48, 0.0, 13.19], [-4.48, 4.43, 13.19], [-2.24, 6.65, 14.49], [-2.24, 2.22, 14.49], [-4.48, 2.22, 15.78], [-4.48, 6.65, 15.78], [-2.24, 0.0, 17.08], [-2.24, 4.43, 17.08], [-0.0, 6.65, 18.37], [-0.0, 2.22, 18.37], [-2.24, 2.22, 19.66], [-2.24, 6.65, 19.66], [-4.48, 0.0, 20.96], [-4.48, 4.43, 20.96], [-2.24, 6.65, 22.25], [-2.24, 2.22, 22.25], [-4.48, 2.22, 23.55], [-4.48, 6.65, 23.55], [-2.24, 0.0, 24.84], [-2.24, 4.43, 24.84], [-8.97, 6.5, 26.26], [-8.95, 2.12, 26.06], [-2.1, 2.36, 27.37], [-2.27, 6.71, 27.38], [-4.48, 0.05, 28.59], [-4.39, 4.63, 28.71], [-2.41, 2.49, 29.82], [-4.76, 2.34, 30.91], [-6.72, 6.65, 7.06], [-8.97, 6.65, 8.02], [-6.72, 0.03, 9.34], [-6.73, 4.4, 9.34], [-4.49, 6.65, 10.6], [-4.48, 2.22, 10.56], [-6.72, 2.22, 11.91], [-6.73, 6.65, 11.87], [-8.97, 0.0, 13.19], [-8.97, 4.43, 13.19], [-6.73, 6.65, 14.49], [-6.73, 2.22, 14.49], [-8.97, 2.22, 15.78], [-8.97, 6.65, 15.78], [-6.73, 0.0, 17.08], [-6.73, 4.43, 17.08], [-4.48, 6.65, 18.37], [-4.48, 2.22, 18.37], [-6.73, 2.22, 19.66], [-6.73, 6.65, 19.66], [-8.97, 0.0, 20.96], [-8.97, 4.43, 20.96], [-6.73, 6.65, 22.25], [-6.73, 2.22, 22.25], [-8.97, 2.22, 23.55], [-8.97, 6.65, 23.55], [-6.73, 0.0, 24.84], [-6.73, 4.43, 24.84], [-4.48, 6.65, 26.09], [-4.49, 2.3, 26.13], [-6.8, 2.33, 27.4], [-6.69, 6.63, 27.4], [-8.89, 8.75, 28.64], [-8.69, 4.29, 30.33], [-6.85, 1.83, 29.83], [-1.84, 0.57, 31.05], [-5.04, 2.51, 50.51], [-7.69, 1.62, 50.54], [-7.76, 1.61, 48.66], [-0.5, 2.5, 48.63], [-6.79, 3.41, 48.62], [-5.04, 2.5, 46.58], [-7.68, 1.63, 46.57], [-7.8, 1.59, 44.65], [-0.46, 2.52, 44.57], [-6.75, 3.43, 44.57], [-5.05, 2.49, 42.6], [-7.67, 1.63, 42.53], [-7.8, 1.59, 40.63], [-0.46, 2.52, 40.55], [-6.75, 3.43, 40.55], [-5.05, 2.49, 38.57], [-7.67, 1.63, 38.51], [-7.78, 1.6, 36.61], [-0.45, 2.5, 36.52], [-6.75, 3.43, 36.52], [-5.06, 2.52, 34.54], [-7.67, 1.62, 34.43], [-7.77, 1.53, 32.47], [-0.33, 2.53, 32.41], [-6.69, 3.57, 32.47], [-8.63, 4.28, 50.51], [-2.31, 3.4, 50.54], [-2.38, 3.39, 48.66], [-4.09, 4.27, 48.63], [-1.41, 5.18, 48.62], [-8.63, 4.27, 46.58], [-2.3, 3.4, 46.57], [-2.42, 3.36, 44.65], [-4.04, 4.29, 44.57], [-1.37, 5.2, 44.57], [-8.63, 4.27, 42.6], [-2.29, 3.4, 42.53], [-2.42, 3.36, 40.63], [-4.04, 4.29, 40.55], [-1.37, 5.2, 40.55], [-8.63, 4.27, 38.57], [-2.29, 3.4, 38.51], [-2.41, 3.38, 36.62], [-4.04, 4.28, 36.51], [-1.36, 5.19, 36.53], [-8.6, 4.21, 34.51], [-2.23, 3.47, 34.45], [-2.46, 3.4, 32.58], [-4.02, 4.32, 32.47], [-1.29, 5.21, 32.34], [-3.24, 6.05, 50.51], [-5.89, 5.17, 50.54], [-5.97, 5.16, 48.66], [-7.68, 6.05, 48.63], [-5.0, 6.95, 48.62], [-3.25, 6.05, 46.58], [-5.89, 5.17, 46.57], [-6.01, 5.13, 44.65], [-7.63, 6.07, 44.57], [-4.96, 6.98, 44.57], [-3.25, 6.04, 42.6], [-5.88, 5.17, 42.53], [-6.01, 5.13, 40.63], [-7.63, 6.07, 40.55], [-4.96, 6.98, 40.55], [-3.25, 6.04, 38.57], [-5.88, 5.17, 38.51], [-6.01, 5.16, 36.65], [-7.64, 6.05, 36.54], [-4.96, 6.95, 36.55], [-3.21, 6.03, 34.54], [-5.89, 5.25, 34.5], [-5.99, 5.23, 32.69], [-7.65, 6.09, 32.35], [-4.91, 6.96, 32.42], [-6.83, 7.83, 50.51], [-0.51, 6.94, 50.54], [-0.58, 6.93, 48.66], [-2.3, 7.82, 48.63], [-8.58, 8.72, 48.62], [-6.84, 7.82, 46.58], [-0.51, 6.95, 46.57], [-0.63, 6.91, 44.65], [-2.25, 7.84, 44.57], [-8.55, 8.75, 44.57], [-6.84, 7.81, 42.6], [-0.5, 6.95, 42.53], [-0.63, 6.91, 40.63], [-2.25, 7.84, 40.55], [-8.55, 8.75, 40.55], [-6.84, 7.81, 38.57], [-0.5, 6.95, 38.51], [-0.61, 6.91, 36.66], [-2.24, 7.81, 36.53], [-8.54, 8.73, 36.52], [-6.85, 7.86, 34.55], [-0.47, 6.91, 34.47], [-0.55, 6.9, 32.68], [-2.19, 7.84, 32.5], [-8.55, 8.72, 32.38], [-1.45, 0.73, 50.51], [-4.1, 8.72, 50.54], [-4.17, 8.71, 48.66], [-5.88, 0.73, 48.63], [-3.2, 1.63, 48.62], [-1.45, 0.73, 46.58], [-4.1, 8.72, 46.57], [-4.21, 8.68, 44.65], [-5.84, 0.75, 44.57], [-3.17, 1.66, 44.57], [-1.46, 0.72, 42.6], [-4.09, 8.72, 42.53], [-4.21, 8.68, 40.63], [-5.84, 0.75, 40.55], [-3.17, 1.66, 40.55], [-1.46, 0.72, 38.57], [-4.09, 8.72, 38.51], [-4.21, 8.68, 36.64], [-5.84, 0.72, 36.53], [-3.16, 1.66, 36.5], [-1.41, 0.76, 34.55], [-4.08, 8.62, 34.56], [-4.22, 8.64, 32.75], [-5.77, 0.7, 32.63], [-3.18, 1.66, 32.76]], "relaxed_positions_A": [[-2.24, 6.65, 7.06], [-4.48, 6.65, 8.02], [-2.24, 0.03, 9.34], [-2.24, 4.4, 9.34], [-0.0, 6.65, 10.6], [-8.97, 2.22, 10.56], [-2.24, 2.22, 11.91], [-2.24, 6.65, 11.87], [-4.48, 0.0, 13.19], [-4.48, 4.43, 13.19], [-2.24, 6.65, 14.49], [-2.24, 2.22, 14.49], [-4.48, 2.22, 15.78], [-4.48, 6.65, 15.78], [-2.24, 0.0, 17.08], [-2.24, 4.43, 17.08], [0.0, 6.65, 18.37], [0.0, 2.22, 18.37], [-2.24, 2.22, 19.66], [-2.24, 6.65, 19.66], [-4.48, 0.0, 20.96], [-4.48, 4.43, 20.96], [-2.24, 6.65, 22.25], [-2.24, 2.22, 22.25], [-4.48, 2.22, 23.55], [-4.48, 6.65, 23.55], [-2.24, 0.0, 24.84], [-2.24, 4.43, 24.84], [-8.96, 6.52, 26.22], [-8.96, 2.1, 26.09], [-2.11, 2.38, 27.38], [-2.26, 6.72, 27.38], [-4.46, 0.02, 28.61], [-4.39, 4.66, 28.66], [-2.37, 2.57, 29.86], [-4.7, 2.36, 30.85], [-6.72, 6.65, 7.06], [-8.97, 6.65, 8.02], [-6.72, 0.03, 9.34], [-6.73, 4.4, 9.34], [-4.49, 6.65, 10.6], [-4.48, 2.22, 10.56], [-6.72, 2.22, 11.91], [-6.73, 6.65, 11.87], [-8.97, 0.0, 13.19], [-8.97, 4.43, 13.19], [-6.73, 6.65, 14.49], [-6.73, 2.22, 14.49], [-8.97, 2.22, 15.78], [-8.97, 6.65, 15.78], [-6.73, 0.0, 17.08], [-6.73, 4.43, 17.08], [-4.48, 6.65, 18.37], [-4.48, 2.22, 18.37], [-6.73, 2.22, 19.66], [-6.73, 6.65, 19.66], [-8.97, 0.0, 20.96], [-8.97, 4.43, 20.96], [-6.73, 6.65, 22.25], [-6.73, 2.22, 22.25], [-8.97, 2.22, 23.55], [-8.97, 6.65, 23.55], [-6.73, 0.0, 24.84], [-6.73, 4.43, 24.84], [-4.49, 6.67, 26.08], [-4.48, 2.28, 26.17], [-6.79, 2.31, 27.37], [-6.7, 6.63, 27.42], [-8.91, 8.75, 28.58], [-8.67, 4.41, 30.24], [-6.89, 1.87, 29.85], [-1.78, 0.61, 31.02], [-4.86, 2.6, 50.5], [-7.51, 1.72, 50.53], [-7.55, 1.72, 48.61], [-0.35, 2.6, 48.62], [-6.62, 3.5, 48.62], [-4.86, 2.6, 46.59], [-7.51, 1.72, 46.61], [-7.62, 1.7, 44.55], [-0.3, 2.6, 44.6], [-6.59, 3.52, 44.6], [-4.86, 2.6, 42.6], [-7.49, 1.72, 42.64], [-7.61, 1.7, 40.52], [-0.29, 2.6, 40.59], [-6.58, 3.52, 40.6], [-4.85, 2.6, 38.58], [-7.49, 1.72, 38.65], [-7.6, 1.7, 36.48], [-0.29, 2.6, 36.57], [-6.58, 3.52, 36.59], [-4.89, 2.61, 34.57], [-7.49, 1.71, 34.65], [-7.55, 1.62, 32.19], [-0.12, 2.61, 32.4], [-6.5, 3.62, 32.51], [-8.42, 4.36, 50.5], [-2.14, 3.49, 50.54], [-2.17, 3.49, 48.68], [-3.93, 4.37, 48.62], [-1.25, 5.26, 48.62], [-8.44, 4.36, 46.58], [-2.13, 3.49, 46.55], [-2.23, 3.47, 44.65], [-3.88, 4.37, 44.58], [-1.21, 5.28, 44.58], [-8.45, 4.36, 42.59], [-2.12, 3.5, 42.55], [-2.23, 3.47, 40.64], [-3.88, 4.37, 40.57], [-1.2, 5.28, 40.57], [-8.45, 4.36, 38.58], [-2.12, 3.5, 38.52], [-2.22, 3.48, 36.61], [-3.87, 4.38, 36.53], [-1.18, 5.29, 36.55], [-8.43, 4.3, 34.47], [-2.04, 3.58, 34.48], [-2.31, 3.48, 32.58], [-3.87, 4.42, 32.51], [-1.12, 5.32, 32.35], [-3.05, 6.15, 50.51], [-5.72, 5.27, 50.54], [-5.75, 5.27, 48.67], [-7.52, 6.15, 48.62], [-4.83, 7.04, 48.62], [-3.06, 6.15, 46.59], [-5.71, 5.27, 46.56], [-5.82, 5.25, 44.65], [-7.47, 6.14, 44.58], [-4.79, 7.06, 44.58], [-3.07, 6.14, 42.6], [-5.7, 5.27, 42.55], [-5.82, 5.24, 40.65], [-7.46, 6.14, 40.57], [-4.78, 7.06, 40.57], [-3.06, 6.13, 38.59], [-5.7, 5.27, 38.55], [-5.82, 5.26, 36.67], [-7.46, 6.15, 36.56], [-4.78, 7.05, 36.59], [-3.02, 6.12, 34.54], [-5.72, 5.33, 34.53], [-5.81, 5.29, 32.71], [-7.47, 6.15, 32.39], [-4.75, 7.07, 32.49], [-6.64, 7.94, 50.5], [-0.34, 7.03, 50.55], [-0.37, 7.03, 48.68], [-2.13, 7.92, 48.62], [-8.42, 8.8, 48.62], [-6.65, 7.93, 46.58], [-0.34, 7.03, 46.56], [-0.44, 7.02, 44.65], [-2.08, 7.91, 44.58], [-8.38, 8.82, 44.6], [-6.65, 7.92, 42.59], [-0.32, 7.03, 42.55], [-0.44, 7.02, 40.66], [-2.08, 7.91, 40.57], [-8.38, 8.83, 40.59], [-6.65, 7.93, 38.59], [-0.32, 7.03, 38.55], [-0.42, 7.02, 36.68], [-2.06, 7.91, 36.55], [-8.37, 8.81, 36.58], [-6.68, 7.95, 34.53], [-0.29, 7.01, 34.48], [-0.36, 7.01, 32.68], [-2.03, 7.95, 32.54], [-8.37, 8.79, 32.37], [-1.24, 0.84, 50.5], [-3.92, 8.81, 50.54], [-3.95, 8.81, 48.67], [-5.71, 0.82, 48.62], [-3.04, 1.72, 48.62], [-1.26, 0.83, 46.58], [-3.91, 8.81, 46.56], [-4.02, 8.79, 44.64], [-5.67, 0.82, 44.6], [-3.0, 1.74, 44.58], [-1.27, 0.83, 42.58], [-3.9, 8.81, 42.55], [-4.02, 8.79, 40.64], [-5.66, 0.82, 40.59], [-2.99, 1.74, 40.57], [-1.26, 0.84, 38.57], [-3.88, 8.82, 38.55], [-4.02, 8.78, 36.65], [-5.65, 0.82, 36.59], [-2.98, 1.75, 36.51], [-1.2, 0.87, 34.52], [-3.91, 8.72, 34.6], [-4.05, 8.74, 32.78], [-5.62, 0.81, 32.66], [-3.02, 1.76, 32.82]], "largest_force_eV_per_A": 0.015}, "notes_on_the_results": {"warnings": ["The joined cell has rearranged, moving an atom of Ag in BaAgP by 2.4 Å, and another search could end elsewhere.", "The crystals have begun to react or mix, and the values include that. These atoms have lost at least half of their shortest bonds to their own crystal, and are bonded to the other: 1 Ag of BaAgP (from P to O).", "The film is thin, and has vacuum above it, so one under an electrode could keep more polarisation. Where the cell is wide enough, it may have lost its field by splitting into columns that are polarised in opposite directions, in a pattern that depends on the cell and can differ between the joined cell and the film alone. The comparison with measurements had nearly rigid films, and doesn't test a freed one.", "The pairs of endings were ranked with nearly rigid films, and another could come first if its film were freed too. The standard errors don't allow for that, or for a tie.", "In r²SCAN+rVV10 the joined cell has next to no gap, so charge may have passed between the crystals, which can keep the film polarised there. Its structure and bonding are less sure for that."], "why_null": "Values of valence_offset_eV, conduction_offset_eV, work_of_separation_J_per_m2, interface_dipole_eV and alignment that aren't known to be sound are left out."}, "run_times": ["structure search with the learned potential PET-MAD and D3 (197 atoms): 468 s on 16 vCPUs (AMD EPYC).", "r²SCAN+rVV10 potentials and edges of a bulk crystal in our DFT code, 2 runs (5 to 6 atoms): 7 to 8 s each on 16 vCPUs (AMD EPYC, Intel Xeon).", "HSE06 band edges of a bulk crystal in our DFT code, 2 runs (5 to 6 atoms): 8 to 14 s each on 16 vCPUs (AMD EPYC, Intel Xeon).", "r²SCAN+rVV10 relaxation of a slab in our DFT code, 2 runs (125 to 197 atoms): 340 to 4,583 s each on 16 vCPUs (AMD EPYC).", "r²SCAN+rVV10 single point of a slab in our DFT code (197 atoms): 1,431 s on 60 vCPUs (AMD EPYC).", "r²SCAN+rVV10 relaxation of a slab in our DFT code, 3 runs (72 to 197 atoms): 67 to 421 s each on 16 vCPUs (Intel Xeon).", "r²SCAN+rVV10 single point of a slab in our DFT code, 2 runs (72 to 125 atoms): 80 to 112 s each on 16 vCPUs (AMD EPYC).", "r²SCAN+rVV10 single point of a slab in our DFT code (125 atoms): 1,071 s on 16 vCPUs (Intel Xeon).", "r²SCAN+rVV10 single point of a slab in our DFT code (197 atoms): 558 s on 60 vCPUs (Intel Xeon).", "r²SCAN+rVV10 single point of a slab in our DFT code, 2 runs (197 atoms): 828 to 1,405 s each on 32 vCPUs (Intel Xeon).", "r²SCAN+rVV10 single point of a slab in our DFT code, 3 runs (72 to 125 atoms): 275 to 400 s each on 16 vCPUs (Intel Xeon).", "potentials and band edges of a bulk crystal in our DFT code, in r²SCAN+rVV10, 2 runs (5 to 6 atoms): 9 s each on 16 vCPUs (AMD EPYC).", "r²SCAN+rVV10 relaxation of a slab in our DFT code, by its own optimiser, 2 runs (125 to 197 atoms): 440 to 445 s each on 32 vCPUs (Intel Xeon).", "HSE06 band edges of BaAgP, at listed points and over the zone, in our DFT code (6 atoms): 13 s on 16 vCPUs (AMD EPYC).", "HSE06 band edges of BaTiO₃, at listed points and over the zone, in our DFT code (5 atoms): 11 s on 16 vCPUs (AMD EPYC)."]}